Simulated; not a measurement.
{"formula": "CsBe2Br5", "space_group": "C2", "property": "orbital make-up of the electronic states", "method": {"name": "r²SCAN+rVV10, with Löwdin's projections of the states", "program": "our DFT code", "known_error": "In our tests on 61 crystals, our DFT code and VASP agreed within 0.05 eV on a centre and 1 point on a share nine times in ten, but another choice of orbitals often changes a share by 10 to 60% of itself, and typically moves a centre by 0.1 eV, or by 0.3 for an early metal's d and 0.7 for a metal's p."}, "notes": ["Our DFT code projects the states on free atoms' orbitals, made orthogonal by Löwdin's method, and our own script averages over energy, so counts and shares are approximate.", "A shell's centre is the mean energy of the middle 80% of its filled states, over all its element's atoms, and its marks are the means around their 10% and 90% points. Its count includes its share of the bonds, so a formally empty shell has one too.", "Energies are from the valence-band top, and states are counted down to −17 eV. A shell may have gaps between its marks, so its centre is a mean and needn't be a level. Weight in a distant band can pull a mark far out, and the centre too.", "The shares of the highest filled and the lowest empty state are means over any states that are degenerate with them. Those within 0.3 eV can differ, since a flatter band nearby can outweigh that state.", "The empty d shell of Cs isn't projected on, so the other atoms' shares take in part of that weight.", "These states are calculated without spin–orbit coupling, which would split Br 4p and Cs 5p.", "The remaining notes are on the crystal's structure and ground state.", "The gap of a halide in r²SCAN+rVV10 is typically 25 to 35% too narrow, by our tests."], "caution": "Some of these results are doubtful; see the notes after them.", "values": {"filled_shells": {"Cs 5p": {"electrons_per_atom": 6.0, "centre_eV": -6.34, "lower_mark_eV": -6.4, "upper_mark_eV": -6.2}, "Br 4p": {"electrons_per_atom": 5.3, "centre_eV": -1.43, "lower_mark_eV": -3.6, "upper_mark_eV": -0.2}}, "shares_within_0.3_eV_of_the_valence_band_top_percent": {"Br 4p": 98, "the rest": 2}, "shares_within_0.3_eV_of_the_conduction_band_bottom_percent": {"Br 4p": 7, "the rest": 93}, "shares_of_the_highest_filled_state_percent": {"Br 4p": 98, "the rest": 2}, "shares_of_the_lowest_empty_state_percent": {"Br 4p": 5, "the rest": 95}}, "structure": {"cell": {"a": 11.143, "b": 5.513, "c": 7.593, "beta": 100.72}, "sites": [["Cs", "2a", 0, 0, 0], ["Be", "4c", 0.1655, 0.6864, 0.587], ["Br", "2b", 0, 0.916, 0.5], ["Br", "4c", 0.1653, 0.501, 0.8302], ["Br", "4c", 0.1801, 0.4509, 0.3575]], "relaxed_in": "r²SCAN+rVV10", "starting_structure": "a guess, made by putting other elements into another crystal's structure, and relaxing or resizing it with learned potentials"}, "ground_state": {"method": "r²SCAN+rVV10", "program": "our DFT code", "energy_above_hull_meV_per_atom": 0, "magnetic_order": "none"}, "notes_on_the_results": {"notes": ["The highest energy at which Cs 5p holds most of the states is −6.23 eV, and the next band begins 1.65 eV above that.", "The rest of the states lies in shells that aren't named, such as most elements' outer s, or in no orbital, as between the atoms. At the conduction-band bottom it is so large that the named shells are a poor description. Most metals' empty p shells aren't projected on, so their neighbours' counts and shares take in part of that weight."]}, "run_times": {"this_property": ["Our DFT code, r²SCAN+rVV10 single point with density of states (8 atoms, 100 k-points, 968-point k-mesh for the density of states): 36 s on 16 vCPUs (Intel Xeon)."]}}